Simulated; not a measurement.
{"material": "R-3m Ba₃V₂O₈(01-12) on P6₃/m PrBr₃(10-10)", "family": "junctions of semiconductors and insulators", "design": {"substrate": "PrBr3", "film": "Ba3V2O8", "fit": 1}, "method": "One abrupt interface between two stoichiometric slabs in vacuum, at 0 K, with the film strained to the substrate. Indices are on the axes of each space group's standard setting. Each crystal was relaxed beforehand in r²SCAN+rVV10 in VASP. The learned potential PET-MAD ranked its faces and endings, and with D3 chose the arrangement, and but for magnetic metals and some other magnets set the film's thinning and inner displacements and each slab's far face, which DFT holds as they are. r²SCAN+rVV10 in our DFT code (PAW, 480 eV, dipole correction) relaxed up to 6 Å on each side of the interface, and the same atoms of each slab alone, for up to three pairs of endings. The values are those of the pair with the highest work of separation less the cost of its two cuts, which is the potential's less what the bare slabs gain in DFT. Band edges are those of the unstrained bulk crystals in HSE06, plus any spin–orbit shift from r²SCAN in VASP, lined up by the atoms' potentials in each slab's middle, and followed to the interface along any field there.", "check_against_measurements": {"summary": "The valence offsets were compared with published measurements on 103 pairs, whatever face was measured, and the conduction offsets on 40, many of them derived from measured gaps. They were 0.91 and 0.93 eV off (root mean square). Half of the valence offsets were within 0.38 eV, but 19 missed by over 1 eV, and the worst by 3.9 eV. Sorted afterwards, those with a face that is said to be made neutral by a partly filled plane, or with a warning of a field, did no better than predicting no change, and those with a gap of over 6 eV were about 1.2 eV off. The work and the dipole are unchecked. About a fifth of the library was added after this comparison: most of its magnets, ordered alloys and semimetals, every crystal of over 24 atoms, and those with Pr, Nd or a noble gas.", "properties": {"valence offset": {"bar": "missed, with a mean error in a change of 0.92 eV, against a bar of 0.35 and 1.76 for predicting no change", "least_change_taken_as_resolved": "0.95 eV"}, "conduction offset": {"bar": "missed, with a mean error in a change of 0.70 eV, against a bar of 0.35 and 1.42 for predicting no change", "least_change_taken_as_resolved": "0.95 eV"}}}, "known_limit": "Our DFT code often warns that a k-mesh, which is shifted off Γ, lacks the crystal's symmetry. For 107 bulk crystals with that warning, the HSE06 gaps were within 0.1 eV of VASP's. Its effect on the slabs is untested.", "warnings": ["The 4f electrons of Pr are held in the core, as for a trivalent atom, by pslibrary's PAW files with an added f projector that was set by agreement with VASP.", "In real PrBr₃, 4f levels can lie inside this gap, which may then be narrower by over 1 eV, with a higher valence edge, and neither code has them.", "Nothing tests how far the two crystals would react in time, or whether this interface could be grown. Other faces, endings or oxygen contents can give very different values."], "caution": "Some of these results are doubtful; see the notes after them.", "substrate": {"formula": "PrBr3", "space_group": "P6_3/m", "lattice_lengths_A": [7.934, 7.934, 4.442], "face": "(10-10)", "cells_in_the_ending": 1, "outer_planes_before_relaxing": "Br, PrBr at 1.6 Å, Br at 2.0 Å", "on_the_relaxed_bare_face": "each element's outermost atom lies at a depth of 0.0 Å for Br and 1.8 Å for Pr", "hse06_gap_eV": 4.31, "r2scan_rvv10_gap_without_spin_orbit_coupling_eV": 3.87, "spin_orbit_coupling_included": true, "bare_ionisation_energy_eV": 7.69, "bare_electron_affinity_eV": 3.38}, "film": {"formula": "Ba3V2O8", "space_group": "R-3m", "lattice_lengths_A": [5.751, 5.751, 21.286], "face": "(01-12)", "cells_in_the_ending": 1, "outer_planes_before_relaxing": "BaO, O at 0.5 Å, V at 1.2 Å, BaO₄ at 2.1 Å", "on_the_relaxed_bare_face": "each element's outermost atom lies at a depth of 0.0 Å for O, 0.6 Å for Ba and 1.3 Å for V", "note": "The lattice lengths are the unstrained crystal's, and the bare levels the strained film's.", "hse06_gap_eV": 5.34, "r2scan_rvv10_gap_without_spin_orbit_coupling_eV": 4.16, "spin_orbit_coupling_included": true, "bare_ionisation_energy_eV": 6.95, "bare_electron_affinity_eV": 1.6}, "fit": "3 cells of Ba₃V₂O₈(01-12) on 4 of PrBr₃(10-10), with [01-1-1] along [1-210], in 141.0 Å² and 252 atoms; the film is strained by +3.0% and +1.3% in the plane and −1.4% along its normal", "values": {"valence_offset_eV": -0.89, "conduction_offset_eV": 0.14, "work_of_separation_J_per_m2": 0.77, "shortest_distance_across_A": 2.28, "interface_dipole_eV": -1.63, "alignment": "between types I and II, as the two conduction edges are nearly level"}, "standard_errors": {}, "definitions": {"valence_offset_eV": "The film's valence edge less the substrate's.", "conduction_offset_eV": "The film's conduction edge less the substrate's.", "work_of_separation_J_per_m2": "The energy to part the interface into two relaxed slabs, with the film still strained.", "shortest_distance_across_A": "The shortest distance between an atom of the substrate and one of the film.", "interface_dipole_eV": "How far joining raises the film's levels against the substrate's, from where a common vacuum level puts them."}, "search": ["the learned potential PET-MAD, with D3's dispersion, relaxed 32 placings, and has a work of separation of 0.84 J/m² for this one", "PrBr₃ ends, before relaxing and in one cell of its face, in Br, PrBr at 1.6 Å, Br at 2.0 Å", "Ba₃V₂O₈ ends, before relaxing and in one cell of its face, in BaO, O at 0.5 Å, V at 1.2 Å, BaO₄ at 2.1 Å", "the potential has no spin, and was given La in place of Pr"], "other_endings": [], "bonding": "shortest distance across 2.28 Å (O–Pr, the film's atom first); contacts within 1.17 times their covalent radii and 0.7 Å of both atoms' shortest: O–Pr 2.1 per nm² at 2.28–2.29 Å, Ba–Br 10.6 per nm² at 3.16–3.79 Å", "structure": {"cell_A": [[0.0, 7.934, 0.0], [-17.766, 0.0, 0.0], [0.0, 0.0, 51.2]], "symbols": "Br Br Pr Br Br Pr Br Br Br Br Pr Br Br Pr Br Br Br Br Pr Br Br Pr Br Br Br Br Pr Br Br Pr Br Br Br Br Pr Br Br Pr Br Br Br Br Pr Br Br Pr Br Br Br Br Pr Br Br Pr Br Br Br Br Pr Br Br Pr Br Br Br Br Pr Br Br Pr Br Br Br Br Pr Br Br Pr Br Br Br Br Pr Br Br Pr Br Br Br Br Pr Br Br Pr Br Br O Ba O V O O Ba O O V O Ba O O Ba O V O O Ba O O V O Ba O O Ba O V O O Ba O O V O Ba O O Ba O V O O Ba O O V O Ba O O Ba O V O O Ba O O V O Ba O O Ba O V O O Ba O O V O Ba O O Ba O V O O Ba O O V O Ba O O Ba O V O O Ba O O V O Ba O O Ba O V O O Ba O O V O Ba O O Ba O V O O Ba O O V O Ba O O Ba O V O O Ba O O V O Ba O O Ba O V O O Ba O O V O Ba O", "substrate_atoms": 96, "positions_from_the_learned_potential_A": [[-12.21, 4.94, 6.54], [-12.21, 1.82, 8.04], [-9.99, 3.99, 8.35], [-9.99, 7.06, 8.67], [-12.21, 4.8, 10.33], [-12.21, 7.91, 10.63], [-9.99, 2.07, 10.87], [-9.99, 6.67, 12.36], [-12.21, 1.26, 13.54], [-12.21, 5.83, 15.0], [-9.99, 0.0, 15.24], [-9.99, 3.13, 15.59], [-12.21, 0.84, 17.19], [-12.21, 3.97, 17.53], [-9.99, 6.07, 17.78], [-9.99, 2.71, 19.23], [-12.21, 5.23, 20.42], [-12.22, 1.8, 21.72], [-9.95, 3.91, 22.06], [-9.85, 7.04, 22.46], [-12.21, 4.7, 23.93], [-12.21, 7.74, 24.06], [-10.28, 2.02, 24.71], [-10.44, 6.62, 26.23], [-7.77, 4.94, 6.54], [-7.77, 1.82, 8.04], [-5.55, 3.99, 8.35], [-5.55, 7.06, 8.67], [-7.77, 4.8, 10.33], [-7.77, 7.91, 10.63], [-5.55, 2.07, 10.87], [-5.55, 6.67, 12.36], [-7.77, 1.26, 13.54], [-7.77, 5.83, 15.0], [-5.55, 0.0, 15.24], [-5.55, 3.13, 15.59], [-7.77, 0.84, 17.19], [-7.77, 3.97, 17.53], [-5.55, 6.07, 17.78], [-5.55, 2.71, 19.23], [-7.77, 5.23, 20.42], [-7.77, 1.88, 22.01], [-5.55, 4.02, 22.16], [-5.63, 7.06, 22.68], [-7.88, 4.74, 24.22], [-7.96, 7.9, 24.88], [-5.65, 2.05, 24.77], [-5.63, 6.64, 26.25], [-3.33, 4.94, 6.54], [-3.33, 1.82, 8.04], [-1.1, 3.99, 8.35], [-1.11, 7.06, 8.67], [-3.33, 4.8, 10.33], [-3.33, 7.91, 10.63], [-1.11, 2.07, 10.87], [-1.11, 6.67, 12.36], [-3.33, 1.26, 13.54], [-3.33, 5.83, 15.0], [-1.11, 0.0, 15.24], [-1.11, 3.13, 15.59], [-3.33, 0.84, 17.19], [-3.33, 3.97, 17.53], [-1.11, 6.07, 17.78], [-1.11, 2.71, 19.23], [-3.33, 5.23, 20.42], [-3.33, 1.9, 22.03], [-1.11, 4.02, 22.17], [-1.03, 7.06, 22.69], [-3.33, 4.78, 24.17], [-3.34, 0.01, 24.69], [-1.02, 2.05, 24.78], [-1.05, 6.64, 26.25], [-16.65, 4.94, 6.54], [-16.65, 1.82, 8.04], [-14.43, 3.99, 8.35], [-14.43, 7.06, 8.67], [-16.65, 4.8, 10.33], [-16.66, 7.91, 10.63], [-14.44, 2.07, 10.87], [-14.44, 6.67, 12.36], [-16.66, 1.26, 13.54], [-16.66, 5.83, 15.0], [-14.44, 0.0, 15.24], [-14.44, 3.13, 15.59], [-16.66, 0.84, 17.19], [-16.66, 3.97, 17.53], [-14.44, 6.07, 17.78], [-14.44, 2.71, 19.23], [-16.66, 5.23, 20.42], [-16.65, 1.88, 22.01], [-14.48, 3.91, 22.06], [-14.58, 7.04, 22.47], [-16.55, 4.74, 24.22], [-16.47, 7.9, 24.9], [-14.15, 2.02, 24.74], [-13.98, 6.61, 26.23], [-12.27, 5.99, 44.66], [-15.22, 5.31, 44.04], [-12.27, 0.74, 43.89], [-12.26, 7.1, 43.38], [-13.74, 3.63, 42.57], [-16.7, 3.63, 42.58], [-15.22, 1.31, 42.34], [-16.71, 6.86, 42.43], [-13.73, 6.85, 42.41], [-12.26, 3.43, 41.71], [-0.41, 1.92, 40.92], [-15.22, 5.18, 40.59], [-12.26, 4.63, 40.48], [-15.22, 0.0, 40.06], [-12.26, 7.38, 39.93], [-15.22, 2.74, 39.65], [-15.22, 1.23, 38.86], [-16.61, 5.71, 38.18], [-13.84, 5.7, 38.2], [-12.26, 3.39, 38.02], [-13.84, 1.07, 37.86], [-16.6, 1.07, 37.86], [-15.22, 5.54, 37.18], [-15.22, 4.01, 36.42], [-0.42, 7.32, 36.19], [-15.21, 6.78, 36.0], [-12.26, 2.13, 35.6], [-15.22, 1.59, 35.41], [-12.26, 4.9, 35.18], [-12.26, 3.37, 34.42], [-13.64, 7.85, 33.73], [-16.8, 7.84, 33.75], [-15.22, 5.53, 33.57], [-16.8, 3.2, 33.41], [-13.64, 3.21, 33.41], [-12.26, 7.68, 32.73], [-0.36, 6.17, 31.97], [-15.24, 1.51, 31.68], [-12.25, 0.95, 31.49], [-15.18, 4.27, 31.18], [-12.27, 3.75, 31.0], [-15.12, 7.02, 30.56], [-15.18, 5.43, 29.91], [-16.56, 2.05, 29.38], [-13.86, 1.74, 28.6], [-12.27, 7.49, 29.16], [-13.7, 5.13, 29.08], [-16.67, 5.28, 29.08], [-15.49, 1.93, 28.03], [-16.26, 0.66, 27.03], [-0.53, 3.79, 27.45], [-15.61, 3.33, 27.19], [-0.43, 5.99, 44.66], [-3.38, 5.31, 44.04], [-0.43, 0.74, 43.89], [-0.42, 7.1, 43.38], [-1.9, 3.63, 42.57], [-4.86, 3.63, 42.58], [-3.37, 1.31, 42.34], [-4.87, 6.86, 42.43], [-1.88, 6.85, 42.41], [-0.42, 3.43, 41.71], [-6.33, 1.92, 40.92], [-3.38, 5.18, 40.59], [-0.41, 4.63, 40.48], [-3.38, 0.0, 40.06], [-0.41, 7.38, 39.93], [-3.38, 2.74, 39.65], [-3.38, 1.23, 38.86], [-4.76, 5.71, 38.18], [-2.0, 5.7, 38.2], [-0.41, 3.39, 38.02], [-1.99, 1.07, 37.86], [-4.76, 1.07, 37.86], [-3.38, 5.54, 37.18], [-3.38, 4.01, 36.42], [-6.34, 7.32, 36.19], [-3.37, 6.78, 36.0], [-0.42, 2.13, 35.6], [-3.38, 1.59, 35.41], [-0.42, 4.9, 35.18], [-0.42, 3.37, 34.42], [-1.8, 7.85, 33.73], [-4.96, 7.84, 33.75], [-3.38, 5.53, 33.57], [-4.95, 3.2, 33.41], [-1.8, 3.21, 33.41], [-0.42, 7.68, 32.73], [-6.39, 6.17, 31.97], [-3.37, 1.5, 31.64], [-0.41, 0.98, 31.55], [-3.37, 4.21, 31.17], [-0.42, 3.74, 31.0], [-3.4, 6.96, 30.86], [-3.38, 5.47, 30.01], [-4.8, 1.87, 29.04], [-1.95, 1.89, 29.06], [-0.27, 7.6, 29.25], [-1.89, 5.34, 29.17], [-4.86, 5.32, 29.17], [-3.37, 1.92, 28.05], [-3.34, 0.67, 26.86], [-6.22, 3.78, 27.43], [-3.37, 3.36, 27.23], [-6.35, 5.99, 44.66], [-9.3, 5.31, 44.04], [-6.35, 0.74, 43.89], [-6.34, 7.1, 43.38], [-7.82, 3.63, 42.57], [-10.78, 3.63, 42.58], [-9.3, 1.31, 42.34], [-10.79, 6.86, 42.43], [-7.8, 6.85, 42.41], [-6.34, 3.43, 41.71], [-12.26, 1.92, 40.92], [-9.3, 5.18, 40.59], [-6.34, 4.63, 40.48], [-9.3, 0.0, 40.06], [-6.34, 7.38, 39.93], [-9.3, 2.74, 39.65], [-9.3, 1.23, 38.86], [-10.68, 5.71, 38.18], [-7.92, 5.7, 38.2], [-6.34, 3.39, 38.02], [-7.91, 1.07, 37.86], [-10.68, 1.07, 37.86], [-9.3, 5.54, 37.18], [-9.3, 4.01, 36.42], [-12.26, 7.32, 36.19], [-9.29, 6.78, 36.0], [-6.34, 2.13, 35.6], [-9.3, 1.59, 35.41], [-6.34, 4.9, 35.18], [-6.34, 3.37, 34.42], [-7.72, 7.85, 33.73], [-10.88, 7.84, 33.75], [-9.3, 5.53, 33.57], [-10.88, 3.2, 33.41], [-7.72, 3.21, 33.41], [-6.34, 7.68, 32.73], [-12.26, 6.15, 32.01], [-9.28, 1.51, 31.68], [-6.33, 0.98, 31.55], [-9.32, 4.26, 31.18], [-6.34, 3.74, 30.99], [-9.39, 7.0, 30.58], [-9.33, 5.42, 29.91], [-10.63, 1.69, 28.56], [-7.95, 2.04, 29.39], [-6.45, 7.59, 29.25], [-7.84, 5.28, 29.08], [-10.82, 5.13, 29.09], [-9.0, 1.92, 28.03], [-8.17, 0.7, 27.01], [-12.2, 3.66, 27.29], [-8.93, 3.34, 27.21]], "relaxed_positions_A": [[-12.21, 4.94, 6.54], [-12.21, 1.82, 8.04], [-9.99, 3.99, 8.35], [-9.99, 7.06, 8.67], [-12.21, 4.8, 10.33], [-12.21, 7.91, 10.63], [-9.99, 2.07, 10.87], [-9.99, 6.67, 12.36], [-12.21, 1.26, 13.54], [-12.21, 5.83, 15.0], [-9.99, 0.0, 15.24], [-9.99, 3.13, 15.59], [-12.21, 0.84, 17.19], [-12.21, 3.97, 17.53], [-9.99, 6.07, 17.78], [-9.99, 2.71, 19.23], [-12.21, 5.23, 20.42], [-12.22, 1.81, 21.72], [-9.96, 3.92, 22.06], [-9.88, 7.04, 22.44], [-12.22, 4.72, 23.92], [-12.22, 7.75, 24.08], [-10.26, 2.02, 24.68], [-10.42, 6.65, 26.19], [-7.77, 4.94, 6.54], [-7.77, 1.82, 8.04], [-5.55, 3.99, 8.35], [-5.55, 7.06, 8.67], [-7.77, 4.8, 10.33], [-7.77, 7.91, 10.63], [-5.55, 2.07, 10.87], [-5.55, 6.67, 12.36], [-7.77, 1.26, 13.54], [-7.77, 5.83, 15.0], [-5.55, 0.0, 15.24], [-5.55, 3.13, 15.59], [-7.77, 0.84, 17.19], [-7.77, 3.97, 17.53], [-5.55, 6.07, 17.78], [-5.55, 2.71, 19.23], [-7.77, 5.23, 20.42], [-7.79, 1.89, 22.0], [-5.56, 4.02, 22.16], [-5.63, 7.05, 22.65], [-7.89, 4.75, 24.19], [-7.97, 7.91, 24.83], [-5.64, 2.05, 24.74], [-5.65, 6.65, 26.2], [-3.33, 4.94, 6.54], [-3.33, 1.82, 8.04], [-1.1, 3.99, 8.35], [-1.11, 7.06, 8.67], [-3.33, 4.8, 10.33], [-3.33, 7.91, 10.63], [-1.11, 2.07, 10.87], [-1.11, 6.67, 12.36], [-3.33, 1.26, 13.54], [-3.33, 5.83, 15.0], [-1.11, 0.0, 15.24], [-1.11, 3.13, 15.59], [-3.33, 0.84, 17.19], [-3.33, 3.97, 17.53], [-1.11, 6.07, 17.78], [-1.11, 2.71, 19.23], [-3.33, 5.23, 20.42], [-3.33, 1.9, 22.02], [-1.1, 4.02, 22.16], [-1.04, 7.06, 22.65], [-3.33, 4.78, 24.14], [-3.34, -0.01, 24.66], [-1.03, 2.04, 24.74], [-1.03, 6.65, 26.19], [-16.65, 4.94, 6.54], [-16.65, 1.82, 8.04], [-14.43, 3.99, 8.35], [-14.43, 7.06, 8.67], [-16.65, 4.8, 10.33], [-16.66, 7.91, 10.63], [-14.44, 2.07, 10.87], [-14.44, 6.67, 12.36], [-16.66, 1.26, 13.54], [-16.66, 5.83, 15.0], [-14.44, 0.0, 15.24], [-14.44, 3.13, 15.59], [-16.66, 0.84, 17.19], [-16.66, 3.97, 17.53], [-14.44, 6.07, 17.78], [-14.44, 2.71, 19.23], [-16.66, 5.23, 20.42], [-16.64, 1.89, 22.0], [-14.47, 3.92, 22.06], [-14.56, 7.04, 22.45], [-16.55, 4.75, 24.18], [-16.47, 7.9, 24.84], [-14.17, 2.02, 24.7], [-14.01, 6.64, 26.19], [-12.26, 6.01, 44.63], [-15.22, 5.33, 44.02], [-12.27, 0.75, 43.87], [-12.26, 7.11, 43.36], [-13.74, 3.64, 42.55], [-16.69, 3.64, 42.55], [-15.21, 1.33, 42.31], [-16.71, 6.87, 42.4], [-13.72, 6.87, 42.39], [-12.25, 3.44, 41.69], [-0.41, 1.93, 40.89], [-15.21, 5.2, 40.56], [-12.25, 4.64, 40.46], [-15.22, 0.01, 40.03], [-12.25, 7.4, 39.91], [-15.21, 2.75, 39.62], [-15.21, 1.25, 38.84], [-16.6, 5.73, 38.16], [-13.84, 5.72, 38.17], [-12.25, 3.4, 38.0], [-13.83, 1.08, 37.83], [-16.6, 1.08, 37.83], [-15.21, 5.56, 37.16], [-15.22, 4.03, 36.39], [-0.41, 7.33, 36.16], [-15.21, 6.8, 35.97], [-12.25, 2.14, 35.58], [-15.22, 1.6, 35.39], [-12.25, 4.91, 35.16], [-12.25, 3.38, 34.39], [-13.64, 7.86, 33.71], [-16.8, 7.86, 33.72], [-15.21, 5.54, 33.55], [-16.79, 3.22, 33.39], [-13.64, 3.22, 33.38], [-12.25, 7.69, 32.71], [-0.36, 6.18, 31.94], [-15.24, 1.51, 31.65], [-12.25, 0.97, 31.47], [-15.18, 4.26, 31.15], [-12.26, 3.76, 30.98], [-15.11, 7.0, 30.54], [-15.18, 5.42, 29.88], [-16.55, 2.06, 29.36], [-13.85, 1.7, 28.57], [-12.26, 7.48, 29.17], [-13.7, 5.12, 29.05], [-16.67, 5.27, 29.06], [-15.48, 1.93, 28.01], [-16.29, 0.7, 26.99], [-0.51, 3.79, 27.42], [-15.56, 3.35, 27.19], [-0.42, 6.01, 44.63], [-3.37, 5.33, 44.02], [-0.42, 0.75, 43.87], [-0.41, 7.11, 43.36], [-1.89, 3.64, 42.55], [-4.85, 3.64, 42.55], [-3.37, 1.33, 42.31], [-4.86, 6.87, 42.4], [-1.88, 6.87, 42.39], [-0.41, 3.44, 41.69], [-6.33, 1.93, 40.89], [-3.37, 5.2, 40.56], [-0.41, 4.64, 40.46], [-3.37, 0.01, 40.03], [-0.41, 7.4, 39.91], [-3.37, 2.75, 39.62], [-3.37, 1.25, 38.84], [-4.76, 5.73, 38.16], [-1.99, 5.72, 38.17], [-0.41, 3.4, 38.0], [-1.99, 1.08, 37.83], [-4.75, 1.08, 37.83], [-3.37, 5.56, 37.16], [-3.37, 4.03, 36.39], [-6.33, 7.33, 36.16], [-3.36, 6.8, 35.97], [-0.41, 2.14, 35.58], [-3.37, 1.6, 35.39], [-0.41, 4.91, 35.16], [-0.41, 3.38, 34.39], [-1.79, 7.86, 33.71], [-4.95, 7.86, 33.72], [-3.37, 5.54, 33.55], [-4.95, 3.22, 33.39], [-1.79, 3.22, 33.38], [-0.41, 7.69, 32.71], [-6.38, 6.18, 31.94], [-3.37, 1.51, 31.6], [-0.4, 0.99, 31.52], [-3.37, 4.21, 31.14], [-0.41, 3.75, 30.96], [-3.38, 6.96, 30.83], [-3.37, 5.48, 29.98], [-4.79, 1.89, 29.01], [-1.94, 1.9, 29.03], [-0.26, 7.6, 29.22], [-1.88, 5.34, 29.13], [-4.86, 5.33, 29.13], [-3.36, 1.93, 28.02], [-3.34, 0.68, 26.83], [-6.22, 3.79, 27.41], [-3.36, 3.37, 27.21], [-6.34, 6.01, 44.63], [-9.29, 5.33, 44.02], [-6.35, 0.75, 43.87], [-6.34, 7.11, 43.36], [-7.82, 3.64, 42.55], [-10.77, 3.64, 42.55], [-9.29, 1.33, 42.31], [-10.78, 6.87, 42.4], [-7.8, 6.87, 42.39], [-6.33, 3.44, 41.69], [-12.25, 1.93, 40.89], [-9.29, 5.2, 40.56], [-6.33, 4.64, 40.46], [-9.3, 0.01, 40.03], [-6.33, 7.4, 39.91], [-9.29, 2.75, 39.62], [-9.29, 1.25, 38.84], [-10.68, 5.73, 38.16], [-7.92, 5.72, 38.17], [-6.33, 3.4, 38.0], [-7.91, 1.08, 37.83], [-10.68, 1.08, 37.83], [-9.29, 5.56, 37.16], [-9.29, 4.03, 36.39], [-12.25, 7.33, 36.16], [-9.28, 6.8, 35.97], [-6.33, 2.14, 35.58], [-9.29, 1.6, 35.39], [-6.33, 4.91, 35.16], [-6.33, 3.38, 34.39], [-7.72, 7.86, 33.71], [-10.88, 7.86, 33.72], [-9.29, 5.54, 33.55], [-10.87, 3.22, 33.39], [-7.71, 3.22, 33.38], [-6.33, 7.69, 32.71], [-12.25, 6.16, 31.97], [-9.27, 1.5, 31.65], [-6.32, 0.99, 31.52], [-9.32, 4.26, 31.15], [-6.33, 3.75, 30.97], [-9.38, 6.99, 30.56], [-9.32, 5.42, 29.89], [-10.63, 1.66, 28.56], [-7.95, 2.06, 29.37], [-6.46, 7.6, 29.22], [-7.83, 5.28, 29.06], [-10.81, 5.13, 29.06], [-9.01, 1.92, 28.01], [-8.16, 0.73, 26.98], [-12.21, 3.64, 27.28], [-8.97, 3.36, 27.2]], "largest_force_eV_per_A": 0.041}, "notes_on_the_results": {"warnings": ["The joined cell has rearranged, moving an atom of O in Ba₃V₂O₈ by 1.3 Å, and another search could end elsewhere."]}, "run_times": ["structure search with the learned potential PET-MAD and D3 (252 atoms): 1,037 s on 16 vCPUs (AMD EPYC).", "r²SCAN+rVV10 potentials and edges of a bulk crystal in our DFT code, 2 runs (8 to 13 atoms): 6 to 11 s each on 16 vCPUs (AMD EPYC, Intel Xeon).", "HSE06 band edges of a bulk crystal in our DFT code (8 atoms): 16 s on 16 vCPUs (AMD EPYC).", "HSE06 band edges of a bulk crystal in our DFT code (13 atoms): 21 s on 16 vCPUs (AMD EPYC).", "r²SCAN+rVV10 relaxation of a slab in our DFT code, 3 runs (96 to 252 atoms): 74 to 828 s each on 16 vCPUs (AMD EPYC).", "r²SCAN+rVV10 single point of a slab in our DFT code (252 atoms): 384 s on 60 vCPUs (AMD EPYC).", "r²SCAN+rVV10 single point of a slab in our DFT code, 2 runs (96 to 156 atoms): 138 to 390 s each on 16 vCPUs (Intel Xeon)."]}